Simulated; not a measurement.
{"property": "local vibrational modes of a defect", "host": "β-Ga₂O₃", "formula": "Ga2O3", "defect": "a vacancy of O paired with an interstitial H", "symbol": "v_O–H_i", "charge": "+1", "space_group_of_the_host": "C2/m", "series": ["Local modes of an interstitial H paired with another defect, in β-Ga₂O₃", "Local modes of v_O–H_i in β-Ga₂O₃, by charge", "Local modes of v_O–H_i(+1) across hosts"], "method": "Every value is calculated by DFT, and not measured, in the plane-wave PAW program VASP 6.6.1, and is in the meta-GGA r²SCAN unless it's under another method's name. The cell has 80 sites, on the lattice of r²SCAN in our DFT code, with one mean-value k-point, a cutoff of 500 eV and the PAW files Ga_d_GW, H_GW and O_GW_new. Its charge has a uniform background, and its forces no correction for that. Each run began with a rough one in PBEsol, from neutral atoms, whose mismatch in charge can set off a BRMIX warning there. The form and spin that it starts from were the lowest at this charge in HSE06, in a search of many sites, shapes and spins in our DFT code, on an earlier build, in which this charge is stable for some Fermi levels. That leaves out states whose carrier spreads into the host's bands. Such a search misses a lower form in about 4% of cases. r²SCAN relaxed that start, and moved the light atom (H#1) by ±0.02 Å along three axes. The other force constants began as the perfect supercell's in r²SCAN, with guessed springs for new bonds. Those that a local mode needs were then calculated, by further moves along it, until at least 95% of it lay along calculated moves. That analysis is by our own code. To compare methods, the screened hybrid HSE06 and the GGAs PBEsol and RPBE were each set to relax the defect in that cell, and to move it there along the highest of those modes, up to three (only the highest of a degenerate set), allowing for a small change in their shape. All keep that one lattice. Each method's own would change its values. A stretch's anharmonic levels solve Schrödinger's equation on r²SCAN's curve along that mode alone. That leaves out its coupling to bends, rotation and the neighbours' own motion, which matters most for H between two atoms or in a strong hydrogen bond. There is no dispersion term, spin–orbit coupling, temperature or zero-point expansion of the lattice.", "lab_check": "For modes of H, r²SCAN passed a check against 43 measured lines, mostly stretches, in Si, Ge, III–V and II–VI compounds and oxides. Taking the anharmonic fundamental where one is given, it was 3.3% off on average and 12% at worst, and its changes between defects in one host were 15% off, with the right sign in all 61 that were over 3%. Ten of those stretches have only a harmonic value, which was 5% too high on average. With the same anharmonic shifts, HSE06 was about 4% off (mostly too high), PBEsol 6% (mostly too low) and RPBE 3%. Over both H and heavier atoms, 45 isotope shifts were 4.6% off. Most of the measured lines were read in abstracts, reviews and tables, and no mode in a gap of the host's bands was among them.", "known_error": "In 95 defects in oxides, nitrides and other crystals with wide gaps, a cell of about twice this size changed local modes by 0.5% on average and 2.6% at most, but for one that relaxed otherwise. A 2×2×2 k-mesh changed those of about 120 defects by 0.2% on average and 3% at most. Harder PAW files at 950 eV changed 115 defects' modes by 0.5% on average and 7% at most. Moving every atom changed three defects' by at most 0.2%. A mode near a band's edge can count as local in one cell and not in another, and one can be missed if it's weakly localised, above all in a gap, or if it lies mostly on a displaced neighbour. Under 1,000 cm⁻¹ HSE06's values, which come from its forces, are now and then rough. ", "definitions": "A local mode here lies outside the perfect crystal's phonon bands (over 1% above their top, or in a gap and 2.5% clear of them), and has at least 30% of its kinetic energy on the light atoms and their neighbours. The defect's other atoms may have modes of their own, which are given apart, and only where they were calculated and lie over 2% above the bands. The point group is that of the atoms within about 3 Å of the defect, to 0.05 Å. Modes that it makes degenerate are given as one, at their mean, since the cell's shape and its k-points can split them, and can lower the point group too. Wavenumbers are harmonic unless they're called anharmonic, and are for each element's commonest isotope. Whether a mode shows in infrared absorption or Raman scattering isn't calculated. A light atom's force constants and own wavenumbers are with every other atom held, along its three principal axes, and aren't lines of a spectrum. Its quartiles are those of the wavenumbers among which its kinetic energy along that axis is shared once all atoms move. Inside the host's bands these are rough, since they rest mostly on the perfect crystal's force constants, and are no sharp lines. A small v is a vacancy.", "notes": ["In the search the H simply filled the vacancy's site, so this is substitutional H."], "structure_in_r²SCAN": {"shape": "One H lies on a 3-fold site of O, with 1 Ga at 1.63 Å.", "point_group": "Cs", "atoms_Å": {"H#1": "0.000 0.000 0.000", "Ga#2": "-0.479 0.001 -1.555"}, "largest_force_left_eV/Å": 0.005}, "electrons_in_r²SCAN": {"net_spin_μB": 0, "least_gap_within_one_spin_at_the_k_point_eV": 4.02, "energies_of_other_net_spins_above_it_unrelaxed_eV": {"2 μB": 4.0}}, "top_of_the_host's_phonon_bands_in_r²SCAN": "809 cm⁻¹, from the force constants of a perfect cell of 170 sites. Those lack the long-range field of the longest longitudinal optical waves, which may lie higher, or in a gap. Without that field a gap among the optical bands can also close, and a mode in it then isn't listed.", "local_modes": [{"r²SCAN_wavenumber_cm⁻¹": 1645, "degeneracy": 1, "lies": "103% above the host's phonon bands", "motion": "It mainly stretches Ga#2–H#1.", "shares_of_its_kinetic_energy": {"H#1": 0.99}, "moves_for_a_longest_of_1": {"H#1": "0.34 0.00 0.94"}, "changes_of_bonds_with_those_moves": {"H#1–Ga#2": 1.01}, "isotopes_in_r²SCAN": [{"change": "D in place of H at H#1", "wavenumber_cm⁻¹": 1173, "shift_cm⁻¹": -472.8, "ratio_of_H's_to_D's": 1.403}], "anharmonic_in_r²SCAN": {"fundamental_cm⁻¹": 1598, "change_from_the_harmonic_%": -2.8, "first_overtone_cm⁻¹": 3159, "fundamental_with_D_cm⁻¹": 1148, "ratio_of_H's_to_D's": 1.393, "change_in_Ga#2–H#1_in_Å_and_energy_in_eV": ["-0.364 1.196", "-0.182 0.220", "0.000 0.000", "0.182 0.129", "0.364 0.422", "0.546 0.804"], "notes": ["Of the terms that are left out, the neighbours' giving way to its mean pull would by itself lower it by roughly 2%."]}, "by_method_cm⁻¹": {"r²SCAN": 1645, "HSE06": 1638, "PBEsol": 1581, "RPBE": 1622}, "methods'_range_as_%_of_their_mean": 3.9}], "light_atoms_in_r²SCAN": [{"atom": "H#1", "neighbours_Å": {"Ga#2": 1.627}, "principal_axes": [{"axis": "-0.34 0.00 -0.94", "force_constant_eV/Å²": 9.9, "own_wavenumber_cm⁻¹": 1634, "quartiles_cm⁻¹": [1650, 1650, 1650]}, {"axis": "-0.93 -0.16 0.33", "force_constant_eV/Å²": 2.01, "own_wavenumber_cm⁻¹": 736, "quartiles_cm⁻¹": [750, 770, 770]}, {"axis": "0.15 -0.99 -0.06", "force_constant_eV/Å²": 1.89, "own_wavenumber_cm⁻¹": 715, "quartiles_cm⁻¹": [660, 760, 770]}], "harmonic_zero_point_energy_saved_by_D_meV": 55}], "bonds_by_method_Å": {"H#1–Ga#2": {"r²SCAN": 1.627, "HSE06": 1.63, "PBEsol": 1.637, "RPBE": 1.632}}, "host_crystal": {"primitive_cell_Å": ["0.0000 3.0398 0.0000", "-1.3888 0.0000 5.6410", "6.1283 -1.5199 0.0022"], "supercell_matrices": {"80 sites": [[-1, 1, -1], [2, 0, -1], [-3, -1, -1]]}}, "run_times": ["r²SCAN relaxation, force constants and local modes, in VASP, in the small cell (80 atoms): 3,806 s on 16 vCPUs (AMD EPYC).", "HSE06 relaxation and displacements, in VASP, in the small cell (80 atoms): 1,873 s on 32 vCPUs (AMD EPYC).", "PBEsol relaxation and displacements, in VASP, in the small cell (80 atoms): 409 s on 16 vCPUs (Intel Xeon).", "RPBE relaxation and displacements, in VASP, in the small cell (80 atoms): 661 s on 16 vCPUs (AMD EPYC).", "r²SCAN single point at another spin, in VASP, in the small cell (80 atoms): 249 s on 16 vCPUs (AMD EPYC)."]}